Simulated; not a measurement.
{"film": "amorphous In–Ga–Zn oxide (In:Ga:Zn = 1:2:1)", "defect": "a doubly ionised oxygen vacancy", "series": "Oxygen vacancies in whole cells of amorphous In–Ga–Zn oxides, from film to film", "method": "Plane-wave PAW DFT in our DFT code, at the one k-point (¼, ¼, ¼) and at the film's own fixed lattice. r²SCAN found the structures, with the middle of a smooth cutoff at 330 eV in the searches and then at 540 eV. HSE06, DD-PBE0 and HISS are single points at those structures, at 510 eV. DD-PBE0 has 1/ε∞ = 0.287 of exact exchange, by the film's calculated ε∞, and HISS is a double range-separated hybrid. An even number of electrons was relaxed without spin, and then tested for a lower magnetic state in r²SCAN, but not in the hybrids. \"HSE06, relaxed\" has each structure converged again in HSE06. The search alone was at the k-point (½, ½, ½). A site is named by the metals about its O in the perfect film. A vacancy's site is the O's place that is left over when all O are matched to those by the least movement. The vacancy was relaxed at every O, and again with each near O halfway into it. Further starts came from a learned potential, which relaxed nine hard shakes at every O, and annealed the 16 lowest sites for 16 ps at up to 900 K. The neutral vacancy was relaxed at every O and about the lowest ionised forms, with metals drawn together, but had no anneal of its own, which may raise the level. A neutral form counts only if it keeps its electrons, though one that gives them to the conduction band may lie lower. A minimum or a hop wasn't kept if its atoms that move over 0.5 Å (16 or more, for a neutral form) form a chain across the cell, and so join their own images. A glass can relax for good when it's disturbed. So at low or limiting minima the defect was undone and the film relaxed, and any gain of over 0.05 eV was added back there, and at each minimum that is nearer to that film than to the first. That test can miss a gain, so a low site may still owe some of its depth to one. It can also find a gain that a form hadn't taken, which puts that form too high. A vacancy's O was put back in its own place and in other holes, 24 of them for the lowest sites. Hops between those minima were then tried in rounds, the likeliest to carry the flow first, by nudged elastic bands, and each saddle was converged and relaxed down both sides. It gets the lesser of their gains, and lies no lower than either. A converged elastic band also joins its own ends, at its top, and a low one that failed to was run longer, with twice the images. A band can step over a narrow saddle or a gain, or pass through a minimum or a hop that spans the cell, and so may join its ends too low. A minimum's chain across the cell was counted from the first film. But once the search had ended, up to two refused minima of charge +2 were tested further, if they lay over 0.05 eV under the lowest and had no chain as counted from a film that had relaxed for good. Each was kept if it stayed that low after more tests for a gain, and also after allowing for its change against plain vacancies in a cell four times as large. A gain that those tests found was also added back at any kept minimum that is nearer to its film than to every earlier one. The long-range barrier is the top of the lowest way that was found from a site to its own periodic image, over the cell's lowest site, without the zero-point energy. The diffusivity D is that of one defect in equilibrium on the whole periodic network, as the mean of three axes. The search aims at the lowest way in any direction, so D is often that of one channel, which repeats from cell to cell. Rates are from harmonic transition-state theory with quantum modes and no thermal expansion, times Skodje and Truhlar's tunnelling factor for a parabolic barrier. A prefactor is one saddle's rate divided by exp(−barrier/kT), so it includes the zero-point energy, which the barrier leaves out. Every method's rate has r²SCAN's prefactor, in which any other mode within 15 cm⁻¹ of zero counts as 15. The modes are the whole cell's, at the search's settings. A site's share of the time includes its vibrations' free energy, and a rate from the lowest site counts only for that site's share. Only the sites and saddles that matter most were converged at 540 eV, and have their own hybrids and modes. The rest keep the search's energies, moved as those moved on average, though a hybrid can reorder them by a few tenths of an eV. A linear fit of ours, of the hybrids' energies to interatomic distances, then picked any further minima of charge +2 that a hybrid might put under the lowest, and up to three of those were converged too. One was passed over if it lay in another relaxed film, or if its own or a neighbour's undoing showed a gain in r²SCAN, or by that fit one of over half its depth in a hybrid. No value is the fit's. It also picked saddles to converge, where their assumed heights made a hybrid's way across seem too low or too high. A step's free energy is never taken as lower than that of either end. Where unconverged minima more than halved D in that way, the weightiest were converged too. A missed hop would make D too low, and a missed deeper site too high. A real film also has rarer and deeper sites than one cell, and other defects that trap, so fewer defects should move more slowly there. A formation energy has the Fermi level at the same method's conduction edge, with the atoms at rest, counts O from ½O₂ and H from ½H₂, and has Kumagai and Oba's correction for a charge's images, as the mean over the cell's converged structures at that charge. The level is the Fermi level at which the lowest forms that were found at the two charges tie, wherever they lie in the cell. It's counted from that edge, so one in the gap is negative. D is the vacancy's, as the net flow of O that it carries, and not a tracer's. D at the edge is for the Fermi level at the conduction edge, if the ionised vacancy freely becomes the cell's lowest neutral one, which is assumed not to move. That one's hops would raise it, and a lower neutral form would lower it. It leaves out the charge +1, and the change in vibrations between those two. In, Ga and Zn count as bonded to O within 2.65, 2.35 and 2.5 Å, and to H within 2.45, 2.2 and 2.25. A bond to O is broken or made if it passes that by 0.15 Å on both sides.", "film's_making": "The film is modelled by 8 cubic, periodic and stoichiometric cells of 171 atoms, with no surface and no hydrogen of their own. A learned potential cooled each from a melt, at 10 K/ps from 1,900 to 700 K, at no pressure. r²SCAN relaxed the cells to zero pressure, though a cube keeps a shear stress of about 1 GPa, and aged them: it put a vacancy (neutral, and +2) or a proton at each O, or a hydride beside each metal atom, relaxed, undid that and relaxed again, and kept any form that was over 0.04 eV lower with no O–O or metal–metal bond. A wider search can still find lower ones. A sputtered or ALD film isn't made so, and its structure may differ.", "known_errors": "An ionised vacancy's change fills much of so small a cell, so one cell's figures are rough. In six cells of different compositions, r²SCAN's search went on with more starts at every O, about 65% more hops and a longer anneal at 1,000 K. That found a lower way across in three, by 0.10 to 0.32 eV, and moved the barrier by 0.13 eV (root mean square; 9%) and D at 300 °C by 0.9 of a decade. In 12 cells the lowest site and the two weightiest saddles were converged again in a cell eight times as large, in r²SCAN at the lower cutoff and with no new search. The heights of 19 saddles moved by 0.27 eV (root mean square; 19% of the mean barrier), and by up to 0.8, while 5 didn't converge. None of those cells was of lowered density. A minimum that is nearer to several relaxed films than to the first takes the greatest of their gains, which may be too much. At the search's own sites every method takes r²SCAN's gain, which the lowest has in about a third of the cells. Some of a site's depth in a hybrid may be a gain of the film's that r²SCAN lacks. The remaining tests were of single hops in such films. At the full cutoff and with opposite finite differences, 12 hops' r²SCAN prefactors moved by 0.08 of a decade (root mean square; 20%), but the harmonic approximation itself wasn't tested. At the same structures, 31 r²SCAN barriers differed in VASP by 0.05 eV (root mean square; 6%). Against the RPA at the same structures, 36 barriers of defects with H were on average 12% lower in r²SCAN, and 7 to 8% in HSE06 and DD-PBE0, while HISS's scattered by 12%. For 24 of bare vacancies, the root mean square difference was 5% in HSE06 and DD-PBE0, 10% in r²SCAN and 14% in HISS.", "lab_check": "We found no measured barrier or rate that is known to be this defect's, so these values are unchecked. Models of films' anneals and transistors' drift that were built on like calculations have missed their tests against measurements.", "cell": {"name": "cell 7", "atoms": "In18 Ga36 Zn18 O99", "side_Å": 12.81, "film's_density_g/cm³": 5.66, "defects_per_cm³": "5e+20"}, "search": "763 relaxations and 630 tried hops gave 591 minima and 308 saddles that were kept. Of those, 4 sites and 9 tops were converged at 540 eV and kept, which in r²SCAN at 300 °C have 100% of the defect's time and 91% of the resistance. The main ones are given.", "lowest_sites": [{"site": "O 84 (InGa2Zn)", "film's_change": {"furthest_move": "O by 1.30 Å", "move_over_0.5_Å": "3 O and 2 Zn", "bonds_broken": "2 In–O, 1 Ga–O and 2 Zn–O", "bonds_made": "5 Zn–O"}, "over_the_lowest_eV": {"r²SCAN": 0.0, "HSE06": 0.0, "DD-PBE0": 0.0, "HISS": 0.0, "HSE06, relaxed": 0.0}, "share_of_the_defect's_time_in_r²SCAN": {"100 °C": "28%", "400 °C": "11%"}}, {"site": "O 127 (In2Ga2)", "film's_change": {"furthest_move": "Zn by 1.92 Å", "move_over_0.5_Å": "2 Zn, 5 Ga, 16 O and 3 In", "bonds_broken": "2 In–O, 5 Ga–O and 3 Zn–O", "bonds_made": "1 In–O, 4 Ga–O and 7 Zn–O"}, "over_the_lowest_eV": {"r²SCAN": 0.11, "HSE06": 0.15, "DD-PBE0": 0.19, "HISS": 0.39, "HSE06, relaxed": 0.14}, "share_of_the_defect's_time_in_r²SCAN": {"100 °C": "58%", "400 °C": "60%"}}], "lowest_way_across_in_r²SCAN": {"steps": 8, "sites": "O 167 (In2GaZn), O 135 (In2Ga2), O 127 (In2Ga2), O 128 (In2Ga2), O 84 (InGa2Zn), O 167 (In2GaZn)"}, "limiting_steps": [{"step": "O moves into the vacancy", "top": "a saddle", "sites": ["In2Ga2", "In2GaZn"], "O_moves_Å": 1.61, "film's_change": {"furthest_move": "O by 1.61 Å", "move_over_0.5_Å": "2 O and 1 Zn", "bonds_broken": "1 In–O, 1 Ga–O and 2 Zn–O", "bonds_made": "1 Ga–O and 1 Zn–O"}, "moving_O's_metals": "In at 2.07 Å (5 O), Ga at 2.21 Å (5 O), In at 2.27 Å (6 O), In at 2.28 Å (6 O)", "atoms_within_3.5_Å_of_the_moving_O_xyz": "O 0.00 0.00 0.00; In -0.38 -0.66 -1.93; Ga -1.00 1.96 -0.22; In 1.85 0.74 1.09; In -1.45 -0.38 1.72; O 0.89 2.46 0.30; O 0.53 0.08 2.61; O -1.59 1.12 -1.89; O -1.62 1.75 1.55; O 0.79 -2.42 -1.92; O -0.78 -2.33 2.33; Ga 1.15 -1.73 2.73; O -3.04 -1.42 0.81", "imaginary_wavenumber_cm⁻¹": 67, "over_the_lowest_site_eV": {"r²SCAN": 1.84, "HSE06": 1.93, "DD-PBE0": 2.01, "HISS": 2.26, "HSE06, relaxed": 1.94}, "prefactor_from_r²SCAN's_lowest_site_THz": {"100 °C": 240.0, "200 °C": 170.0, "300 °C": 140.0, "400 °C": 130.0}, "share_of_the_network's_resistance_in_r²SCAN": {"100 °C": "40%", "400 °C": "15%"}}, {"step": "O moves into the vacancy", "top": "a saddle", "sites": ["In2Ga2", "In2Ga2"], "O_moves_Å": 2.64, "film's_change": {"furthest_move": "O by 2.64 Å", "move_over_0.5_Å": "6 O, 1 Zn, 1 Ga and 1 In", "bonds_broken": "3 In–O, 4 Ga–O and 4 Zn–O", "bonds_made": "2 In–O, 3 Ga–O and 4 Zn–O"}, "moving_O's_metals": "In at 2.00 Å (5 O), In at 2.02 Å (5 O)", "atoms_within_3.5_Å_of_the_moving_O_xyz": "O 0.00 0.00 0.00; In -1.60 -1.03 0.64; In 1.96 0.00 0.45; O 2.15 -0.61 -1.64; O -2.20 1.50 -1.03; O 1.58 -0.49 2.50; Ga 1.24 -2.31 -1.53; O 2.07 1.84 1.56; O -2.21 -2.02 -1.16; O -0.86 -2.26 2.19; O -2.76 0.35 1.81; O 0.53 3.05 -1.20; O 0.26 -3.32 -0.27; Ga -1.25 3.03 -0.65; Ga -1.83 0.92 -2.70; Ga 0.95 1.09 3.13", "imaginary_wavenumber_cm⁻¹": 96, "over_the_lowest_site_eV": {"r²SCAN": 1.76, "HSE06": 1.75, "DD-PBE0": 1.78, "HISS": 1.9, "HSE06, relaxed": 1.75}, "prefactor_from_r²SCAN's_lowest_site_THz": {"100 °C": 63.0, "200 °C": 56.0, "300 °C": 53.0, "400 °C": 51.0}, "share_of_the_network's_resistance_in_r²SCAN": {"100 °C": "26%", "400 °C": "21%"}}, {"step": "O moves into the vacancy", "top": "a saddle", "sites": ["In2Zn", "InGaZn"], "O_moves_Å": 2.16, "film's_change": {"furthest_move": "O by 2.16 Å", "move_over_0.5_Å": "2 O, 1 In and 1 Ga", "bonds_broken": "4 In–O, 2 Ga–O and 1 Zn–O", "bonds_made": "2 In–O and 1 Ga–O"}, "moving_O's_metals": "Zn at 1.90 Å (4 O), In at 2.20 Å (5 O), In at 2.32 Å (5 O)", "atoms_within_3.5_Å_of_the_moving_O_xyz": "O 0.00 0.00 0.00; Zn -0.42 1.69 0.76; In 0.39 -0.86 1.98; In 0.46 -0.11 -2.27; O -1.63 0.11 -2.04; Zn -0.30 -2.63 -0.23; Ga -2.51 -0.57 -0.65; O 1.40 -2.30 0.77; O 0.00 1.14 2.66; O 0.17 -2.27 -2.10; O -2.16 -2.34 -0.47; O 1.01 3.14 1.08", "imaginary_wavenumber_cm⁻¹": 120, "over_the_lowest_site_eV": {"r²SCAN": 1.87, "HSE06": 2.08, "DD-PBE0": 2.17, "HISS": 2.45, "HSE06, relaxed": 2.08}, "prefactor_from_r²SCAN's_lowest_site_THz": {"100 °C": 280.0, "200 °C": 210.0, "300 °C": 180.0, "400 °C": 160.0}, "share_of_the_network's_resistance_in_r²SCAN": {"100 °C": "1%", "400 °C": "14%"}}, {"step": "the film rearranges about the defect", "top": "a saddle", "sites": ["In2Ga2"], "O_moves_Å": 0.21, "film's_change": {"furthest_move": "Ga by 1.02 Å", "move_over_0.5_Å": "1 Ga", "bonds_broken": "1 Ga–O", "bonds_made": "1 Ga–O"}, "moving_O's_metals": "Ga at 1.84 Å (4 O), Zn at 2.00 Å (4 O), In at 2.18 Å (6 O)", "atoms_within_3.5_Å_of_the_moving_O_xyz": "O 0.00 0.00 0.00; Ga 0.86 1.61 0.27; Zn 0.49 -1.77 -0.79; In -1.58 0.09 -1.51; Ga 0.70 -0.38 2.50; O 0.70 1.39 2.20; O -0.06 -1.22 -2.58; O -2.75 0.77 0.17; O 2.67 1.28 0.28; Zn 3.02 -0.64 0.34; O 2.08 -1.37 2.01; O 2.40 -2.03 -0.79; In -2.44 0.11 2.16; O -1.38 2.06 -2.11; O -0.87 -1.14 2.95; O 0.17 -3.40 0.30; O 0.55 3.41 -0.05", "imaginary_wavenumber_cm⁻¹": 92, "over_the_lowest_site_eV": {"r²SCAN": 1.8, "HSE06": 1.74, "DD-PBE0": 1.75, "HISS": 1.75, "HSE06, relaxed": 1.74}, "prefactor_from_r²SCAN's_lowest_site_THz": {"100 °C": 38.0, "200 °C": 42.0, "300 °C": 44.0, "400 °C": 46.0}, "share_of_the_network's_resistance_in_r²SCAN": {"100 °C": "10%", "400 °C": "3%"}, "sets_the_barrier_in": ["r²SCAN"]}, {"step": "the film rearranges about the defect", "top": "a saddle", "sites": ["In2Ga2"], "O_moves_Å": 0.31, "film's_change": {"furthest_move": "Ga by 0.88 Å", "move_over_0.5_Å": "1 Ga", "bonds_broken": "1 Ga–O", "bonds_made": "1 Ga–O"}, "moving_O's_metals": "Ga at 1.85 Å (4 O), Zn at 1.96 Å (4 O), In at 2.27 Å (6 O)", "atoms_within_3.5_Å_of_the_moving_O_xyz": "O 0.00 0.00 0.00; Ga 0.89 1.62 -0.06; Zn 0.67 -1.53 -1.03; In -1.35 0.46 -1.76; Ga 1.05 -0.08 2.40; O 0.95 1.70 1.92; In -2.04 0.43 1.77; O -0.14 2.44 -1.34; O -2.56 1.15 -0.16; O 0.24 -0.77 -2.81; O -0.57 -0.79 2.76; O 2.72 1.58 -0.07; O 2.39 -1.06 1.76; O 0.52 -3.16 0.05; Zn 3.27 -0.30 0.08; O 2.62 -1.70 -1.04; O -2.48 -1.31 -1.78", "imaginary_wavenumber_cm⁻¹": 83, "over_the_lowest_site_eV": {"r²SCAN": 1.8, "HSE06": 1.87, "DD-PBE0": 1.92, "HISS": 2.1, "HSE06, relaxed": 1.87}, "prefactor_from_r²SCAN's_lowest_site_THz": {"100 °C": 68.0, "200 °C": 55.0, "300 °C": 49.0, "400 °C": 46.0}, "share_of_the_network's_resistance_in_r²SCAN": {"100 °C": "5%", "400 °C": "3%"}, "sets_the_barrier_in": ["HSE06", "DD-PBE0", "HISS", "HSE06, relaxed"]}], "long-range_barrier_eV": {"r²SCAN": 1.8, "HSE06": 1.87, "DD-PBE0": 1.92, "HISS": 2.1, "HSE06, relaxed": 1.87}, "its_range_across_methods": {"eV": 0.3, "percent_of_their_mean": 16}, "that_barrier_plus_the_lowest_site's_formation_energy_eV": {"r²SCAN": 3.95, "HSE06": 4.08, "DD-PBE0": 5.0, "HISS": 5.07, "HSE06, relaxed": 4.13}, "plainly_relaxed_vacancies_over_the_lowest_site_in_r²SCAN_eV": {"least": 0.0, "median": 1.83}, "level_(+2/0)_between_the_lowest_forms,_from_the_conduction_edge_eV": {"r²SCAN": 0.39, "HSE06": 0.15, "DD-PBE0": -0.28, "HISS": -0.18, "HSE06, relaxed": 0.12}, "diffusivity": {"100 °C": {"log10_of_D_in_cm²/s": {"r²SCAN": -25.3, "HSE06": -25.7, "DD-PBE0": -26.3, "HISS": -28.7, "HSE06, relaxed": -25.8}, "range_in_decades": 3.5, "log10_of_D_at_the_edge": {"r²SCAN": -25.3, "HSE06": -25.7, "DD-PBE0": -33.9, "HISS": -33.7, "HSE06, relaxed": -25.8}}, "200 °C": {"log10_of_D_in_cm²/s": {"r²SCAN": -20.3, "HSE06": -20.6, "DD-PBE0": -21.0, "HISS": -22.8, "HSE06, relaxed": -20.7}, "range_in_decades": 2.5, "log10_of_D_at_the_edge": {"r²SCAN": -20.3, "HSE06": -20.6, "DD-PBE0": -26.8, "HISS": -26.7, "HSE06, relaxed": -20.7}}, "300 °C": {"log10_of_D_in_cm²/s": {"r²SCAN": -17.0, "HSE06": -17.4, "DD-PBE0": -17.6, "HISS": -18.9, "HSE06, relaxed": -17.4}, "range_in_decades": 1.9, "log10_of_D_at_the_edge": {"r²SCAN": -17.0, "HSE06": -17.4, "HSE06, relaxed": -17.4}}, "400 °C": {"log10_of_D_in_cm²/s": {"r²SCAN": -14.8, "HSE06": -15.1, "DD-PBE0": -15.2, "HISS": -16.2, "HSE06, relaxed": -15.1}, "range_in_decades": 1.4, "log10_of_D_at_the_edge": {"r²SCAN": -14.8, "HSE06": -15.1, "DD-PBE0": -19.0, "HISS": -18.9, "HSE06, relaxed": -15.1}}}, "Arrhenius_fit_of_D": {"activation_energy_eV": {"r²SCAN": 1.74, "HSE06": 1.78, "DD-PBE0": 1.84, "HISS": 2.09, "HSE06, relaxed": 1.78}, "log10_of_D0_in_cm²/s": {"r²SCAN": -1.7, "HSE06": -1.8, "DD-PBE0": -1.4, "HISS": -0.6, "HSE06, relaxed": -1.8}}, "notes": ["The defect was undone at 38 minima of charge +2, and the film gained under 0.05 eV at each."], "run_times": ["rough r²SCAN relaxations of a search, in our DFT code, 13 runs (171 atoms): 25 to 236 s each on 8 vCPUs (AMD EPYC, Intel Xeon).", "rough r²SCAN searches for saddles, from guesses or nudged elastic bands, with their descents, in our DFT code, 203 runs (170 atoms): 21 to 197 s each on one H200.", "rough r²SCAN searches for saddles, from guesses or nudged elastic bands, with their descents, in our DFT code, 7 runs (170 atoms): 50 to 113 s each on one H100.", "rough r²SCAN relaxations of a search, in our DFT code, 156 runs (171 atoms): 8 to 41 s each on one H200.", "rough r²SCAN relaxations of a search, in our DFT code, 6 runs (171 atoms): 11 to 37 s each on one H100.", "rough r²SCAN nudged elastic bands with twice the images, and their saddles and descents, in our DFT code, 2 runs (170 atoms): 58 to 108 s each on one H200.", "r²SCAN relaxation and single point, in our DFT code, 4 runs (170 atoms): 12 to 18 s each on one H200.", "single points in HSE06, DD-PBE0, HISS, with the search for lower states, in our DFT code, 13 runs (170 atoms): 36 to 52 s each on one H200.", "HSE06 relaxation and single point, in our DFT code, 3 runs (170 atoms): 26 to 28 s each on one H200.", "the whole cell's rough r²SCAN force constants, by finite differences, in our DFT code, 13 runs (170 atoms): 120 to 165 s each on one H200.", "HSE06 relaxation and single point, in our DFT code (170 atoms): 26 s on one H100.", "r²SCAN saddle search and single point, in our DFT code, 8 runs (170 atoms): 13 to 19 s each on one H200.", "HSE06 saddle search and single point, in our DFT code, 8 runs (170 atoms): 25 to 69 s each on one H200.", "HSE06 saddle search and single point, in our DFT code (170 atoms): 29 s on one H100.", "r²SCAN saddle search and single point, in our DFT code (170 atoms): 15 s on one H100.", "the molecule O₂ in each method, in our DFT code (2 atoms): 88 s on one H200."]}